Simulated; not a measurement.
{"series": "Wet etching by HO₂⁻, keeping its O–O bond, with 3 further water molecules: MO₂(OH)–OMO₂OH", "what_changes": "the element M", "about": "These values are gathered from the members' own records, and the series may have further members that aren't given here. A pair of members is compared in the methods that have both. The methods disagree on it if two put it in opposite orders, each by more than any stated margin, and it's otherwise too close to tell if one is within that margin. Signs are counted likewise. A percentage is null where the mean size is within the margin. Agreement between methods doesn't show that they're right.", "quantities": [{"quantity": "the free-energy barrier at 25 °C, in kJ/mol, as the largest rise from the separate reactants, their complex or an intermediate", "methods_and_checks": ["Each cluster is a free molecule, whose name gives the bond that breaks after a dash, or as atoms 1 and 2 of its SMILES, and one step's rate isn't a film's etch rate. The functionals' values are def2-TZVPD single points by PySCF 2.15.1, in SMD water unless another continuum is named, on B3LYP-D4's structures, which a learned potential proposed, and with B3LYP-D4's vibrations. Any CCSD(T) is Psi4 1.11's DLPNO, with MP2's correction to the basis limit and ωB97M-V's solvation. The separate reactants are the cluster alone, and the etchant with its waters, each at 1 mol/L but for water, which is pure. Every method's barrier is along the path whose top is the lowest found by ωB97M-V, though it may start from a minimum beside that path, and every method's highest free energy is on that same path, which needn't be the lowest by the other methods. These calculations missed their check against measurements. ωB97M-V's barriers are 13 kJ/mol (17%) off on average for molecules in water, and order 49 of 53 clearly different pairs rightly, but its differences are about as far off as the measured ones are large. Against films' etch rates it's 27 kJ/mol (30%) off for Si, Ge and their compounds, and 44 (54%) too low for metals' oxides. It orders only 24 of 35 clear pairs of films rightly, and wrongly makes nitride faster than silica in dilute HF, and Ge slower than Si in H₂O₂.", "A metal starts with at most four neighbours here, fewer than it has in many solids, and so may react far more easily than its film. Its levels include its uptake of water, which is taken to be fast, so they aren't like for like with a nonmetal's. It can take up only the case's own few waters, which it shares with any second metal, so it may still have too few."], "members": [{"member": "MoO₂(OH)–OMoO₂OH", "note": "Binding first. Its record lists a doubt.", "ωB97M-V": 50.6, "PBE0-D3(BJ)": 70.7, "r²SCAN-D4": 62.7, "LC-ωPBE-D3(BJ)": 55.5, "ωB97M-V in C-PCM": 52.9}, {"member": "WO₂(OH)–OWO₂OH", "note": "Binding first.", "ωB97M-V": 47.1, "PBE0-D3(BJ)": 39.4, "r²SCAN-D4": 39.1, "LC-ωPBE-D3(BJ)": 47.1, "ωB97M-V in C-PCM": 49.4}], "agreement": {"margin": 4.0, "all methods": {"on_each_member's_sign": {"agree": 2, "disagree": 0}, "on_each_pair's_order": {"agree": 0, "disagree": 0, "too_close_to_tell": 1}}, "PBE0-D3(BJ) against ωB97M-V": {"on_each_member's_sign": {"agree": 2, "disagree": 0}, "on_each_pair's_order": {"agree": 0, "disagree": 0, "too_close_to_tell": 1}, "mean_difference": 6.2, "mean_absolute_difference_as_percent_of_the_mean_size": 28.5, "mean_absolute_difference_in_changes_between_members_as_percent_of_their_mean_size": null}, "r²SCAN-D4 against ωB97M-V": {"on_each_member's_sign": {"agree": 2, "disagree": 0}, "on_each_pair's_order": {"agree": 0, "disagree": 0, "too_close_to_tell": 1}, "mean_difference": 2.05, "mean_absolute_difference_as_percent_of_the_mean_size": 20.6, "mean_absolute_difference_in_changes_between_members_as_percent_of_their_mean_size": null}, "LC-ωPBE-D3(BJ) against ωB97M-V": {"on_each_member's_sign": {"agree": 2, "disagree": 0}, "on_each_pair's_order": {"agree": 0, "disagree": 0, "too_close_to_tell": 1}, "mean_difference": 2.45, "mean_absolute_difference_as_percent_of_the_mean_size": 5.0, "mean_absolute_difference_in_changes_between_members_as_percent_of_their_mean_size": null}, "ωB97M-V in C-PCM against ωB97M-V": {"on_each_member's_sign": {"agree": 2, "disagree": 0}, "on_each_pair's_order": {"agree": 0, "disagree": 0, "too_close_to_tell": 1}, "mean_difference": 2.3, "mean_absolute_difference_as_percent_of_the_mean_size": 4.7, "mean_absolute_difference_in_changes_between_members_as_percent_of_their_mean_size": null}}}, {"quantity": "the path's highest free energy above the separate reactants at 25 °C, in kJ/mol", "methods_and_checks": ["Each cluster is a free molecule, whose name gives the bond that breaks after a dash, or as atoms 1 and 2 of its SMILES, and one step's rate isn't a film's etch rate. The functionals' values are def2-TZVPD single points by PySCF 2.15.1, in SMD water unless another continuum is named, on B3LYP-D4's structures, which a learned potential proposed, and with B3LYP-D4's vibrations. Any CCSD(T) is Psi4 1.11's DLPNO, with MP2's correction to the basis limit and ωB97M-V's solvation. The separate reactants are the cluster alone, and the etchant with its waters, each at 1 mol/L but for water, which is pure. Every method's barrier is along the path whose top is the lowest found by ωB97M-V, though it may start from a minimum beside that path, and every method's highest free energy is on that same path, which needn't be the lowest by the other methods. These calculations missed their check against measurements. ωB97M-V's barriers are 13 kJ/mol (17%) off on average for molecules in water, and order 49 of 53 clearly different pairs rightly, but its differences are about as far off as the measured ones are large. Against films' etch rates it's 27 kJ/mol (30%) off for Si, Ge and their compounds, and 44 (54%) too low for metals' oxides. It orders only 24 of 35 clear pairs of films rightly, and wrongly makes nitride faster than silica in dilute HF, and Ge slower than Si in H₂O₂.", "A metal starts with at most four neighbours here, fewer than it has in many solids, and so may react far more easily than its film. Its levels include its uptake of water, which is taken to be fast, so they aren't like for like with a nonmetal's. It can take up only the case's own few waters, which it shares with any second metal, so it may still have too few."], "members": [{"member": "MoO₂(OH)–OMoO₂OH", "ωB97M-V": -33.0, "PBE0-D3(BJ)": -34.1, "r²SCAN-D4": -51.3, "LC-ωPBE-D3(BJ)": -27.6, "ωB97M-V in C-PCM": -63.0}, {"member": "WO₂(OH)–OWO₂OH", "ωB97M-V": -53.0, "PBE0-D3(BJ)": -58.9, "r²SCAN-D4": -68.6, "LC-ωPBE-D3(BJ)": -51.3, "ωB97M-V in C-PCM": -95.7}], "agreement": {"margin": 4.0, "all methods": {"on_each_member's_sign": {"agree": 2, "disagree": 0}, "on_each_pair's_order": {"agree": 1, "disagree": 0}}, "PBE0-D3(BJ) against ωB97M-V": {"on_each_member's_sign": {"agree": 2, "disagree": 0}, "on_each_pair's_order": {"agree": 1, "disagree": 0}, "mean_difference": -3.5, "mean_absolute_difference_as_percent_of_the_mean_size": 8.1, "mean_absolute_difference_in_changes_between_members_as_percent_of_their_mean_size": 24.0}, "r²SCAN-D4 against ωB97M-V": {"on_each_member's_sign": {"agree": 2, "disagree": 0}, "on_each_pair's_order": {"agree": 1, "disagree": 0}, "mean_difference": -16.9, "mean_absolute_difference_as_percent_of_the_mean_size": 39.4, "mean_absolute_difference_in_changes_between_members_as_percent_of_their_mean_size": 13.5}, "LC-ωPBE-D3(BJ) against ωB97M-V": {"on_each_member's_sign": {"agree": 2, "disagree": 0}, "on_each_pair's_order": {"agree": 1, "disagree": 0}, "mean_difference": 3.55, "mean_absolute_difference_as_percent_of_the_mean_size": 8.3, "mean_absolute_difference_in_changes_between_members_as_percent_of_their_mean_size": 18.5}, "ωB97M-V in C-PCM against ωB97M-V": {"on_each_member's_sign": {"agree": 2, "disagree": 0}, "on_each_pair's_order": {"agree": 1, "disagree": 0}, "mean_difference": -36.4, "mean_absolute_difference_as_percent_of_the_mean_size": 84.5, "mean_absolute_difference_in_changes_between_members_as_percent_of_their_mean_size": 63.5}}}]}